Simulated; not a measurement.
{"formula": "FrCu2ICl2", "space_group": "P2_1/m", "property": "orbital make-up of the electronic states", "method": {"name": "r²SCAN+rVV10, with Löwdin's projections of the states", "program": "our DFT code", "known_error": "In our tests on 61 crystals, our DFT code and VASP agreed within 0.05 eV on a centre and 1 point on a share nine times in ten, but another choice of orbitals often changes a share by 10 to 60% of itself, and typically moves a centre by 0.1 eV, or by 0.3 for an early metal's d and 0.7 for a metal's p."}, "notes": ["Our DFT code projects the states on free atoms' orbitals, made orthogonal by Löwdin's method, and our own script averages over energy, so counts and shares are approximate.", "A shell's centre is the mean energy of the middle 80% of its filled states, over all its element's atoms, and its marks are the means around their 10% and 90% points. Its count includes its share of the bonds, so a formally empty shell has one too.", "Energies are from the valence-band top, and states are counted down to −12 eV, or −17 for I 5p and Cl 3p. A shell may have gaps between its marks, so its centre is a mean and needn't be a level. Weight in a distant band can pull a mark far out, and the centre too.", "The shares of the highest filled and the lowest empty state are means over any states that are degenerate with them. Those within 0.3 eV can differ, since a flatter band nearby can outweigh that state.", "These states are calculated without spin–orbit coupling, which would split I 5p.", "The remaining notes are on the crystal's structure and ground state.", "Nearly all the compounds of Fr from which the hull is built are copies of like elements' compounds, so a missing competing phase is likelier than usual.", "r²SCAN+rVV10 puts Cu's and Ag's filled d levels too high, so such a compound's gap is typically 1 to 2 eV too narrow, and can close."], "caution": "Some of these results are doubtful; see the notes after them.", "structure": {"cell": {"a": 7.531, "b": 5.743, "c": 8.33, "beta": 109.98}, "sites": [["Fr", "2e", 0.1593, 0.25, 0.3517], ["Cu", "4f", 0.3839, 0.5205, 0.8504], ["I", "2e", 0.6842, 0.25, 0.9013], ["Cl", "2e", 0.1325, 0.25, 0.7667], ["Cl", "2e", 0.6505, 0.25, 0.389]], "relaxed_in": "r²SCAN+rVV10", "starting_structure": "a guess, made by putting other elements into another crystal's structure, with its cell estimated from like compounds, by learned potentials and a fit to DFT's volumes"}, "values": {"filled_shells": {"Cu 3d": {"electrons_per_atom": 9.8, "centre_eV": -1.24, "lower_mark_eV": -3.3, "upper_mark_eV": -0.3}, "I 5p": {"electrons_per_atom": 5.4, "centre_eV": -3.49, "lower_mark_eV": -5.2, "upper_mark_eV": -0.5}, "Cl 3p": {"electrons_per_atom": 5.7, "centre_eV": -3.64, "lower_mark_eV": -5.1, "upper_mark_eV": -1.2}}, "shares_within_0.3_eV_of_the_valence_band_top_percent": {"Cu 3d": 70, "I 5p": 15, "Cl 3p": 14, "the rest": 2}, "shares_within_0.3_eV_of_the_conduction_band_bottom_percent": {"I 5p": 12, "Cl 3p": 3, "Cu 3d": 2, "the rest": 82}, "shares_of_the_highest_filled_state_percent": {"Cu 3d": 60, "I 5p": 30, "Cl 3p": 8, "the rest": 2}, "shares_of_the_lowest_empty_state_percent": {"I 5p": 10, "Cu 3d": 2, "Cl 3p": 2, "the rest": 86}}, "ground_state": {"method": "r²SCAN+rVV10", "program": "our DFT code", "energy_above_hull_meV_per_atom": 0, "magnetic_order": "none"}, "notes_on_the_results": {"notes": ["The rest of the states lies in shells that aren't named, such as most elements' outer s, or in no orbital, as between the atoms. At the conduction-band bottom it is so large that the named shells are a poor description. Most metals' empty p shells aren't projected on, so their neighbours' counts and shares take in part of that weight."]}, "run_times": {"this_property": ["Our DFT code, r²SCAN+rVV10 single point with density of states (12 atoms, 80 k-points, 560-point k-mesh for the density of states): 83 s on 16 vCPUs (Intel Xeon)."]}}